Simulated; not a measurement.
{"formula": "SrAu2Sn2", "space_group": "P2_1/m", "property": "plasma frequency and Fermi velocity", "method": {"name": "r²SCAN", "program": "The DFT code and BoltzTraP2 26.3.1", "known_error": "In our tests on 28 metals, its plasma frequencies missed the measured ones by 13% in the median and were mostly too high, most of all in the magnets Fe and FeSn, at 1.7 and 2.6 times the measured."}, "notes": ["BoltzTraP2 interpolated the bands from 1696 irreducible k-points. The sums over the Fermi surface are at 300 K, without spin–orbit coupling. The plasma frequency is Drude's, unscreened. All electrons are taken to have one mean free path λ, which isn't calculated. Correlations that make electrons heavier are left out."], "values": {"plasma_frequency_eV": 5.02, "rms_fermi_velocity_1e5_m_per_s": 7.98, "resistivity_times_mean_free_path_1e-16_ohm_m2": 16.2, "lowest_plasma_frequency_eV": 4.06, "highest_plasma_frequency_eV": 5.52, "resistivity_times_mean_free_path_along_best_axis_1e-16_ohm_m2": 13.5, "resistivity_times_mean_free_path_along_worst_axis_1e-16_ohm_m2": 25.0}, "structure": {"cell": {"a": 4.792, "b": 4.684, "c": 11.229, "beta": 92.07}, "sites": [["Sr", "2e", 0.237, 0.25, 0.2414], ["Au", "2e", 0.2514, 0.25, 0.6361], ["Au", "2e", 0.8014, 0.25, 0.9994], ["Sn", "2e", 0.2922, 0.25, 0.8755], ["Sn", "2e", 0.7451, 0.25, 0.5025]], "relaxed_in": "r²SCAN", "starting_structure": "a guess, made by putting other elements into another crystal's structure, and relaxing or resizing it with learned potentials"}, "ground_state": {"method": "r²SCAN", "program": "dft", "energy_above_hull_meV_per_atom": 0, "magnetic_order": "none"}, "notes_on_the_results": {"notes": ["The plasma frequency is 5.52 eV along b, 5.35 at 2° from a and 4.06 at 2° from the normal to the ab plane, with a root mean square of 5.02. On their own k-mesh, these sums have 0.38 states per eV and atom at the Fermi level.", "The resistivity times λ is 13.5 × 10⁻¹⁶ Ω m² along b, 13.9 along a and 25.0 normal to the ab plane, with a harmonic mean of 16.2."]}, "run_times": {"this_property": ["r²SCAN single point with band energies, 8 runs (10 atoms, 196 k-points): from 11 s (bands at 88 k-points) to 90 s (bands at 848 k-points) on 16 vCPUs, summing to 4.8 min.", "BoltzTraP2, band interpolation and Boltzmann transport, 4 runs (10 atoms): from 5 s (5 bands, 88 irreducible k-points) to 16 s (6 bands, 1,696 irreducible k-points) on 4 vCPUs (Intel Xeon), summing to 35 s.", "Together these used 79 vCPU-minutes."]}}